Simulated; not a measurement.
{"series": "Thermal ALD on tetragonal MoSi₂(110) from Mo((CH3)3CN)2(N(CH3)2)2", "what_changes": "the co-reactant", "about": "These values are gathered from the members' own records, and the series may have further members that aren't given here. A pair of members is compared in the methods that have both. The methods disagree on it if two put it in opposite orders, each by more than any stated margin, and it's otherwise too close to tell if one is within that margin. Signs are counted likewise. A percentage is null where the mean size is within the margin. Agreement between methods doesn't show that they're right.", "quantities": [{"quantity": "the width of the film's window of self-limited growth up to 400 °C, in K (25 for each temperature in it)", "methods_and_checks": ["Our own mean-field simulations of thermal ALD on one face of the film, every 25 °C from 50 to 650 °C, with rate constants from plane-wave DFT: rev-vdW-DF2's structures and vibrations, and each functional's single points. Doses are 10 Pa of the precursor for 2 s and 100 Pa of each co-reactant for 10 s. optB88-vdW is close kin to rev-vdW-DF2, and RPBE has no dispersion, which can give a molecule a false barrier to landing. The model has only the film's own surface and buries free carbon only where a quantity says so, so it can miss the decomposition that ends a real window. It assumes that by-products never return, so that an uphill cycle can run, that a dose of Si or B limits itself, and that just one layer of a compound film can react in a cycle, and mixes freely. It also assumes that H and a co-reactant's own species don't crowd the precursor's, though in DFT's layers they do. Many windows rest on that, so a note gives rev-vdW-DF2's value with shared crowding where it differs. Each cycle has its own list of steps, whose choice can change a carbon-bearing precursor's growth hundreds of times, and decide whether there is any. A full layer can jam, since a step's products need their whole size in it, which can give a false lack of growth. Growth can be very sensitive to those sizes: making one residue 7% smaller cut one cycle's a hundredfold, and giving fragments that differ only in H their own sizes, in place of one, moved some onsets by over 200 K, in several functionals alike. Growth counts as the film's where it's near its composition, the precursor doesn't go on depositing with its residues, and no one foreign solid stays favoured, with over one atom a nm² of its foreign elements on the face, through all the doses (in unlimited growth, the precursor's) of the last cycle, or of most of the last ones where they swing. One usually is after some dose, so a real film may be impure. Growth doesn't count as self-limited where a longer dose of the precursor, or of a co-reactant with Al or Zn, was found to raise the deposit steeply, to several layers. All four functionals put every checked deposition from a halide, a carbonyl or RuO4 too far uphill, by about half of its enthalpy's mean size, so a lack of growth, or etching, may be false even where they agree. This model missed our pass mark against published processes (70% of each outcome right, and temperatures within 50 K, better than guessing their median and 75% in order). So did an earlier version, whose cases guided its changes. It ran at its own doses, on flat faces, and is fitted to no case, but wasn't built blind to any. Growth counted, self-limited or not, at any temperature that the paper tried, unless one foreign solid stayed favoured. The figures are rev-vdW-DF2's. Its new cases are too few for a pass. Of 6 processes that grew the metal, it grew it in 3, but all of those are just old cases with one more dose. In 6 that grew an oxide or a nitride, it grew no metal, but nothing else either. For 7 precursors, its temperatures of decomposition were a mean 219 K from the published ones (42% of the absolute temperature; +162 K with its sign), or 120 K (23%; +40 K) if their carbon can become graphite, against 85 K for guessing their median. Many of the published ones are only upper bounds, and one is disputed. On the old cases, which are no test of the changes, it grew the metal in 19 of the 24 that did (RPBE in 4, and rev-vdW-DF2 in 2 if every adsorbate crowds every other), and wrongly in 3 of the 11 that didn't. It was off by 78 K (16%; +58 K) in 18 lowest reported temperatures of growth, against 47 K for guessing, and by 267 K (50%; +255 K) in 8 of decomposition, or 126 K (24%; +37 K) with graphite, against 86 K. Temperatures outside 50 to 650 °C count as those ends, and without graphite 9 of the 15 precursors didn't decompose below 650 °C. Most of the processes that grew the metal burn the ligands of Ru, Rh or Ir, and none confirms the model's growth from a chloride, or of a silicide or an aluminide. The model also missed our pass mark on published processes for Co, Cu, Ni, Pt, W and four nitrides, with no silicide or aluminide among them. They were listed beforehand, but the model was then changed after runs on closely related cycles, and a few weren't calculated. In rev-vdW-DF2 it grew the metal in 13 of 15 that did (7 if every adsorbate crowds every other, and 4 in RPBE), though two of those were only a Cu precursor's own decomposition. The count stayed at 13 until more of nitrogen's steps were added, which made it 14, but that came after these results had been seen, so the gain is no test. It grew the metal in just 2 of 12 more that had been set aside as poorer tests. It grew a conducting nitride in 2 of 10 that did, and only from 450 °C. Of 28 that gave an oxide, another nitride or nothing, it wrongly grew the conductor in 11 (4 with that crowding), and nothing in 14. With O₂ or O₃ as the only co-reactant, all 12 processes of Co, Cu, Ni and W really gave oxides, but it gave the metal in 7. It was off by a mean 122 K (23% of the absolute temperature; +89 K with its sign) in 11 lowest reported temperatures of growth, most of all on the nitrides, against 79 K for guessing their median. In 11 temperatures of decomposition, many only bounds and none on Cu or Ni, it was off by 264 K (51%; +264 K), or 135 K (26%; +84 K) with graphite, against 66 K. Those figures count as 650 °C the 2 that didn't grow below that, and the 7 that didn't decompose (1 with graphite)."], "members": [{"member": "Si2Cl6 and then H2", "note": "Any metal from the precursor by itself grows at this compound face's rates, though it would soon cover the face, so such growth may be false. The precursor's carbon has no sink in the model's main runs, so any that stays shuts the face, and limits the growth by assumption. A lack of deposition by the precursor alone, or a window's upper end, is therefore no sign that it's stable. In the other limit, if its carbon can also become graphite with no barrier, which may be too easy, the precursor alone first goes on depositing at 400 °C in rev-vdW-DF2. Only bare C atoms and chains become graphite, so any other fragments can jam the face, and delay that by over 100 K. Up to 400 °C the film is etched as MoCl4 in only some functionals (400 °C in RPBE), so that may be their error. Near or below the simulated amounts of N*, DFT's layers rebuild the face or react, so their saturation is unsure, and a real face may go on reacting.", "rev-vdW-DF2": 0.0, "r²SCAN+rVV10": 0.0, "optB88-vdW": 0.0, "RPBE": 0.0}, {"member": "Si2H6", "note": "Any metal from the precursor by itself grows at this compound face's rates, though it would soon cover the face, so such growth may be false. The precursor's carbon has no sink in the model's main runs, so any that stays shuts the face, and limits the growth by assumption. A lack of deposition by the precursor alone, or a window's upper end, is therefore no sign that it's stable. In the other limit, if its carbon can also become graphite with no barrier, which may be too easy, the precursor alone first goes on depositing at 400 °C in rev-vdW-DF2. Only bare C atoms and chains become graphite, so any other fragments can jam the face, and delay that by over 100 K. Near or below the simulated amounts of N*, DFT's layers rebuild the face or react, so their saturation is unsure, and a real face may go on reacting.", "rev-vdW-DF2": 0.0, "r²SCAN+rVV10": 0.0, "optB88-vdW": 0.0, "RPBE": 0.0}, {"member": "Si3H8", "note": "Any metal from the precursor by itself grows at this compound face's rates, though it would soon cover the face, so such growth may be false. The precursor's carbon has no sink in the model's main runs, so any that stays shuts the face, and limits the growth by assumption. A lack of deposition by the precursor alone, or a window's upper end, is therefore no sign that it's stable. In the other limit, if its carbon can also become graphite with no barrier, which may be too easy, the precursor alone first goes on depositing at 400 °C in rev-vdW-DF2. Only bare C atoms and chains become graphite, so any other fragments can jam the face, and delay that by over 100 K. Near or below the simulated amounts of N*, DFT's layers rebuild the face or react, so their saturation is unsure, and a real face may go on reacting.", "rev-vdW-DF2": 0.0, "r²SCAN+rVV10": 0.0, "optB88-vdW": 0.0, "RPBE": 0.0}, {"member": "SiCl4 and then H2", "note": "Any metal from the precursor by itself grows at this compound face's rates, though it would soon cover the face, so such growth may be false. The precursor's carbon has no sink in the model's main runs, so any that stays shuts the face, and limits the growth by assumption. A lack of deposition by the precursor alone, or a window's upper end, is therefore no sign that it's stable. In the other limit, if its carbon can also become graphite with no barrier, which may be too easy, the precursor alone first goes on depositing at 400 °C in rev-vdW-DF2. Only bare C atoms and chains become graphite, so any other fragments can jam the face, and delay that by over 100 K. Up to 400 °C the film is etched as MoCl4 in only some functionals (400 °C in RPBE), so that may be their error. Near or below the simulated amounts of N*, DFT's layers rebuild the face or react, so their saturation is unsure, and a real face may go on reacting.", "rev-vdW-DF2": 0.0, "r²SCAN+rVV10": 0.0, "optB88-vdW": 0.0, "RPBE": 0.0}, {"member": "SiH2I2", "note": "Any metal from the precursor by itself grows at this compound face's rates, though it would soon cover the face, so such growth may be false. The precursor's carbon has no sink in the model's main runs, so any that stays shuts the face, and limits the growth by assumption. A lack of deposition by the precursor alone, or a window's upper end, is therefore no sign that it's stable. In the other limit, if its carbon can also become graphite with no barrier, which may be too easy, the precursor alone first goes on depositing at 400 °C in rev-vdW-DF2. Only bare C atoms and chains become graphite, so any other fragments can jam the face, and delay that by over 100 K. Near or below the simulated amounts of N*, DFT's layers rebuild the face or react, so their saturation is unsure, and a real face may go on reacting.", "rev-vdW-DF2": 0.0, "r²SCAN+rVV10": 0.0, "optB88-vdW": 0.0, "RPBE": 0.0}, {"member": "SiH3CH3", "note": "Any metal from the precursor by itself grows at this compound face's rates, though it would soon cover the face, so such growth may be false. The precursor's carbon has no sink in the model's main runs, so any that stays shuts the face, and limits the growth by assumption. A lack of deposition by the precursor alone, or a window's upper end, is therefore no sign that it's stable. In the other limit, if its carbon can also become graphite with no barrier, which may be too easy, the precursor alone first goes on depositing at 400 °C in rev-vdW-DF2. Only bare C atoms and chains become graphite, so any other fragments can jam the face, and delay that by over 100 K.", "rev-vdW-DF2": 0.0, "r²SCAN+rVV10": 0.0, "optB88-vdW": 0.0, "RPBE": 0.0}, {"member": "SiH3Cl", "note": "Any metal from the precursor by itself grows at this compound face's rates, though it would soon cover the face, so such growth may be false. The precursor's carbon has no sink in the model's main runs, so any that stays shuts the face, and limits the growth by assumption. A lack of deposition by the precursor alone, or a window's upper end, is therefore no sign that it's stable. In the other limit, if its carbon can also become graphite with no barrier, which may be too easy, the precursor alone first goes on depositing at 400 °C in rev-vdW-DF2. Only bare C atoms and chains become graphite, so any other fragments can jam the face, and delay that by over 100 K. Near or below the simulated amounts of N*, DFT's layers rebuild the face or react, so their saturation is unsure, and a real face may go on reacting.", "rev-vdW-DF2": 0.0, "r²SCAN+rVV10": 0.0, "optB88-vdW": 0.0, "RPBE": 0.0}, {"member": "SiH3N(CH3)2", "note": "Any metal from the precursor by itself grows at this compound face's rates, though it would soon cover the face, so such growth may be false. The precursor's carbon has no sink in the model's main runs, so any that stays shuts the face, and limits the growth by assumption. A lack of deposition by the precursor alone, or a window's upper end, is therefore no sign that it's stable. In the other limit, if its carbon can also become graphite with no barrier, which may be too easy, the precursor alone first goes on depositing at 400 °C in rev-vdW-DF2. Only bare C atoms and chains become graphite, so any other fragments can jam the face, and delay that by over 100 K. Near or below the simulated amounts of N*, DFT's layers rebuild the face or react, so their saturation is unsure, and a real face may go on reacting.", "rev-vdW-DF2": 0.0, "r²SCAN+rVV10": 0.0, "optB88-vdW": 0.0, "RPBE": 0.0}, {"member": "SiH4", "note": "Any metal from the precursor by itself grows at this compound face's rates, though it would soon cover the face, so such growth may be false. The precursor's carbon has no sink in the model's main runs, so any that stays shuts the face, and limits the growth by assumption. A lack of deposition by the precursor alone, or a window's upper end, is therefore no sign that it's stable. In the other limit, if its carbon can also become graphite with no barrier, which may be too easy, the precursor alone first goes on depositing at 400 °C in rev-vdW-DF2. Only bare C atoms and chains become graphite, so any other fragments can jam the face, and delay that by over 100 K. Near or below the simulated amounts of N*, DFT's layers rebuild the face or react, so their saturation is unsure, and a real face may go on reacting.", "rev-vdW-DF2": 0.0, "r²SCAN+rVV10": 0.0, "optB88-vdW": 0.0, "RPBE": 0.0}, {"member": "SiH4 and then H2", "note": "Any metal from the precursor by itself grows at this compound face's rates, though it would soon cover the face, so such growth may be false. The precursor's carbon has no sink in the model's main runs, so any that stays shuts the face, and limits the growth by assumption. A lack of deposition by the precursor alone, or a window's upper end, is therefore no sign that it's stable. In the other limit, if its carbon can also become graphite with no barrier, which may be too easy, the precursor alone first goes on depositing at 400 °C in rev-vdW-DF2. Only bare C atoms and chains become graphite, so any other fragments can jam the face, and delay that by over 100 K. Near or below the simulated amounts of N*, DFT's layers rebuild the face or react, so their saturation is unsure, and a real face may go on reacting.", "rev-vdW-DF2": 0.0, "r²SCAN+rVV10": 0.0, "optB88-vdW": 0.0, "RPBE": 0.0}, {"member": "SiHCl3 and then H2", "note": "Any metal from the precursor by itself grows at this compound face's rates, though it would soon cover the face, so such growth may be false. The precursor's carbon has no sink in the model's main runs, so any that stays shuts the face, and limits the growth by assumption. A lack of deposition by the precursor alone, or a window's upper end, is therefore no sign that it's stable. In the other limit, if its carbon can also become graphite with no barrier, which may be too easy, the precursor alone first goes on depositing at 400 °C in rev-vdW-DF2. Only bare C atoms and chains become graphite, so any other fragments can jam the face, and delay that by over 100 K. Near or below the simulated amounts of N*, DFT's layers rebuild the face or react, so their saturation is unsure, and a real face may go on reacting.", "rev-vdW-DF2": 0.0, "r²SCAN+rVV10": 0.0, "optB88-vdW": 0.0, "RPBE": 0.0}], "agreement": {"margin": 25.0, "all methods but RPBE": {"on_each_member's_sign": {"agree": 0, "disagree": 0, "too_close_to_tell": 11}, "on_each_pair's_order": {"agree": 0, "disagree": 0, "too_close_to_tell": 55}}, "all methods": {"on_each_member's_sign": {"agree": 0, "disagree": 0, "too_close_to_tell": 11}, "on_each_pair's_order": {"agree": 0, "disagree": 0, "too_close_to_tell": 55}}, "r²SCAN+rVV10 against rev-vdW-DF2": {"on_each_member's_sign": {"agree": 0, "disagree": 0, "too_close_to_tell": 11}, "on_each_pair's_order": {"agree": 0, "disagree": 0, "too_close_to_tell": 55}, "mean_difference": 0.0, "mean_absolute_difference_as_percent_of_the_mean_size": null, "mean_absolute_difference_in_changes_between_members_as_percent_of_their_mean_size": null}, "optB88-vdW against rev-vdW-DF2": {"on_each_member's_sign": {"agree": 0, "disagree": 0, "too_close_to_tell": 11}, "on_each_pair's_order": {"agree": 0, "disagree": 0, "too_close_to_tell": 55}, "mean_difference": 0.0, "mean_absolute_difference_as_percent_of_the_mean_size": null, "mean_absolute_difference_in_changes_between_members_as_percent_of_their_mean_size": null}, "RPBE against rev-vdW-DF2": {"on_each_member's_sign": {"agree": 0, "disagree": 0, "too_close_to_tell": 11}, "on_each_pair's_order": {"agree": 0, "disagree": 0, "too_close_to_tell": 55}, "mean_difference": 0.0, "mean_absolute_difference_as_percent_of_the_mean_size": null, "mean_absolute_difference_in_changes_between_members_as_percent_of_their_mean_size": null}}}]}